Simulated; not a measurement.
{"material": "amorphous Si₄₃La₃₇Ta₂₀ oxynitride with 39% N", "family": "silicate, aluminate and oxynitride glasses", "design": {"Al": 0, "Mg": 0, "Sr": 0, "La": 37, "Y": 0, "Sc": 0, "Ta": 20, "Ti": 0, "nitrogen": 39}, "nominal_atomic_percent": {"Si": 16.52, "La": 14.22, "Ta": 7.68, "O": 37.56, "N": 24.01}, "method": "One small cell of this glass, which a learned potential quenched from the melt. r²SCAN in the DFT code relaxed the atoms without spin, in a cell whose volume the potential had set, and HSE06 was run on the result. A gap lies between a cell's highest filled and lowest empty levels at Γ, so tail and defect states count. The formation energy is from the elements' crystals and O₂ and N₂ molecules, with no correction. The quench is many orders of magnitude faster than any real melt's, and the glass has no hydrogen or pores, so a deposited film may be denser or lighter. This composition may crystallise, unmix or lose nitrogen when it is really melted.", "check_against_measurements": "None of these values has been checked against measurements.", "atoms_in_the_cell": {"La": 11, "N": 19, "O": 29, "Si": 13, "Ta": 6}, "shows_crystalline_order": false, "formation_energy_ev_per_atom": -2.461, "r2scan_gap_ev": 2.735, "hse06_gap_ev": 3.608, "relaxation": {"converged": true, "steps": 7, "energy_change_ev": -0.229, "largest_force_left_ev_per_angstrom": 0.054}, "structure_from_the_learned_potential": {"cubic_cell_side_angstrom": 10.38, "positions_angstrom": {"La": [[3.213, 2.571, 3.291], [1.49, 7.535, 10.168], [5.998, 9.848, 4.777], [10.195, 1.722, 1.176], [8.686, 5.216, 0.168], [3.792, 6.737, 2.751], [6.701, 3.621, 2.729], [3.569, 5.151, 5.883], [10.04, 9.185, 6.941], [8.071, 6.147, 5.83], [2.624, 3.862, 9.554]], "N": [[4.322, 10.198, 6.478], [3.08, 0.377, 0.469], [5.418, 8.22, 8.431], [1.401, 6.462, 3.649], [4.343, 9.587, 2.763], [6.9, 3.046, 7.893], [7.08, 8.791, 2.153], [1.789, 1.464, 5.465], [4.884, 7.716, 0.817], [2.28, 1.663, 8.451], [0.507, 9.257, 4.614], [1.331, 4.252, 7.047], [9.321, 2.251, 6.729], [4.426, 2.827, 6.275], [1.712, 0.654, 2.815], [4.68, 2.286, 9.581], [6.955, 2.137, 5.035], [2.237, 9.224, 8.38], [9.845, 1.6, 4.237]], "O": [[9.284, 2.961, 9.503], [0.046, 6.22, 1.547], [4.966, 2.062, 1.865], [9.743, 4.522, 4.695], [3.817, 7.466, 5.774], [0.021, 6.829, 6.966], [7.974, 7.992, 7.43], [1.489, 3.673, 1.746], [3.263, 5.828, 0.441], [0.568, 5.574, 9.29], [9.726, 8.772, 1.545], [9.051, 4.758, 7.718], [6.437, 7.492, 4.379], [7.115, 5.938, 2.28], [5.714, 10.347, 0.464], [6.761, 3.802, 0.248], [8.305, 0.629, 1.218], [7.962, 8.884, 9.893], [0.532, 0.086, 9.944], [6.269, 4.699, 5.784], [6.904, 6.508, 9.466], [9.158, 3.909, 2.119], [8.889, 7.275, 3.736], [3.255, 6.695, 8.387], [1.758, 3.96, 4.33], [4.931, 4.726, 8.909], [8.24, 10.254, 5.718], [2.008, 8.491, 1.928], [4.425, 4.632, 3.534]], "Si": [[0.84, 0.535, 4.281], [7.09, 8.017, 8.79], [0.255, 5.399, 7.693], [2.047, 0.259, 9.38], [8.63, 3.102, 8.033], [8.293, 9.42, 1.062], [4.658, 1.216, 0.458], [7.372, 7.345, 3.036], [8.523, 1.467, 5.372], [5.891, 3.396, 9.295], [2.795, 9.974, 2.035], [6.159, 3.111, 6.251], [5.472, 9.128, 1.518]], "Ta": [[3.241, 1.401, 6.796], [0.433, 4.834, 2.927], [0.467, 3.148, 5.643], [3.81, 8.513, 7.366], [0.31, 7.968, 3.174], [4.803, 6.609, 9.632]]}}, "structure_relaxed_by_dft": {"cubic_cell_side_angstrom": 10.38, "positions_angstrom": {"La": [[3.268, 2.507, 3.37], [1.512, 7.593, 10.115], [5.993, 9.836, 4.815], [10.216, 1.71, 1.142], [8.695, 5.228, 0.207], [3.752, 6.714, 2.703], [6.654, 3.634, 2.708], [3.473, 5.186, 5.831], [10.096, 9.214, 6.91], [8.065, 6.135, 5.834], [2.651, 3.845, 9.565]], "N": [[4.345, 10.228, 6.512], [3.079, 0.363, 0.447], [5.429, 8.232, 8.443], [1.425, 6.427, 3.703], [4.327, 9.631, 2.759], [6.888, 3.082, 7.882], [7.065, 8.794, 2.161], [1.788, 1.431, 5.478], [4.876, 7.746, 0.82], [2.209, 1.681, 8.465], [0.56, 9.242, 4.589], [1.324, 4.262, 7.055], [9.295, 2.273, 6.721], [4.395, 2.854, 6.271], [1.687, 0.676, 2.779], [4.686, 2.269, 9.531], [6.929, 2.107, 5.033], [2.203, 9.265, 8.294], [9.846, 1.6, 4.258]], "O": [[9.257, 2.991, 9.503], [0.074, 6.172, 1.596], [4.94, 2.089, 1.82], [9.745, 4.475, 4.7], [3.796, 7.484, 5.809], [0.082, 6.846, 6.972], [7.995, 7.979, 7.442], [1.537, 3.662, 1.755], [3.267, 5.826, 0.453], [0.549, 5.608, 9.302], [9.7, 8.687, 1.542], [9.05, 4.785, 7.699], [6.436, 7.475, 4.382], [7.162, 5.952, 2.282], [5.727, 10.356, 0.455], [6.732, 3.833, 0.238], [8.341, 0.598, 1.233], [7.981, 8.885, 9.892], [0.544, 10.339, 9.965], [6.292, 4.684, 5.744], [6.903, 6.53, 9.486], [9.197, 3.87, 2.108], [8.896, 7.305, 3.75], [3.245, 6.791, 8.46], [1.747, 3.912, 4.331], [4.918, 4.742, 8.906], [8.251, 10.249, 5.71], [1.984, 8.498, 1.943], [4.446, 4.615, 3.515]], "Si": [[0.83, 0.535, 4.248], [7.103, 8.028, 8.795], [0.252, 5.412, 7.709], [2.027, 0.262, 9.37], [8.612, 3.129, 8.029], [8.303, 9.392, 1.075], [4.652, 1.211, 0.421], [7.38, 7.355, 3.051], [8.51, 1.463, 5.364], [5.879, 3.407, 9.281], [2.776, 9.992, 2.025], [6.14, 3.109, 6.234], [5.463, 9.158, 1.528]], "Ta": [[3.244, 1.397, 6.842], [0.447, 4.767, 2.915], [0.473, 3.109, 5.667], [3.808, 8.537, 7.379], [0.351, 7.925, 3.171], [4.816, 6.622, 9.658]]}}, "run_times": ["a learned potential's quench at 7 K/ps in LAMMPS, 4 melts to a run, 4 runs (400 to 401 atoms): 3,192 to 3,405 s each on 4 vCPUs (AMD EPYC).", "a learned potential's quench of 6 small cells in LAMMPS (78 atoms): 214 s on 4 vCPUs (AMD EPYC).", "r²SCAN relaxation, 6 runs (78 to 81 atoms): 41 to 105 s each on 16 vCPUs (AMD EPYC).", "r²SCAN single point, 6 runs (78 to 81 atoms): 7 to 11 s each on 16 vCPUs (AMD EPYC, Intel Xeon).", "HSE06 single point, 6 runs (78 to 81 atoms): 17 to 25 s each on 16 vCPUs (AMD EPYC, Intel Xeon)."]}